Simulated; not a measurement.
{"material": "amorphous Mg₅₇Si₃₆Ti₇ oxynitride with 10% N", "family": "silicate, aluminate and oxynitride glasses", "design": {"Al": 0, "Mg": 57, "Sr": 0, "La": 0, "Y": 0, "Sc": 0, "Ta": 0, "Ti": 7, "nitrogen": 10}, "nominal_atomic_percent": {"Mg": 24.13, "Si": 15.24, "Ti": 2.96, "O": 51.9, "N": 5.77}, "method": "One small cell of this glass, which a learned potential quenched from the melt. r²SCAN in the DFT code relaxed the atoms without spin, in a cell whose volume the potential had set, and HSE06 was run on the result. A gap lies between a cell's highest filled and lowest empty levels at Γ, so tail and defect states count. The formation energy is from the elements' crystals and O₂ and N₂ molecules, with no correction. The quench is many orders of magnitude faster than any real melt's, and the glass has no hydrogen or pores, so a deposited film may be denser or lighter. This composition may crystallise, unmix or lose nitrogen when it is really melted.", "check_against_measurements": "None of these values has been checked against measurements.", "atoms_in_the_cell": {"Mg": 19, "N": 6, "O": 40, "Si": 12, "Ti": 3}, "shows_crystalline_order": false, "formation_energy_ev_per_atom": -2.705, "r2scan_gap_ev": 3.146, "hse06_gap_ev": 4.332, "relaxation": {"converged": true, "steps": 5, "energy_change_ev": -0.093, "largest_force_left_ev_per_angstrom": 0.05}, "structure_from_the_learned_potential": {"cubic_cell_side_angstrom": 9.867, "positions_angstrom": {"Mg": [[8.913, 1.866, 9.082], [1.435, 8.802, 9.193], [3.422, 1.925, 8.892], [3.867, 7.809, 1.813], [1.609, 3.363, 1.29], [9.385, 4.049, 4.413], [4.427, 5.371, 8.831], [8.254, 4.687, 7.439], [5.147, 9.028, 8.858], [3.976, 3.212, 6.063], [6.813, 0.341, 6.266], [6.526, 0.579, 0.932], [1.671, 1.179, 3.777], [8.474, 7.671, 9.057], [7.51, 4.221, 0.879], [7.034, 8.567, 3.853], [6.456, 5.621, 3.442], [0.336, 6.643, 6.864], [4.252, 6.761, 5.482]], "N": [[3.39, 8.667, 5.657], [3.268, 0.04, 3.099], [6.138, 2.324, 6.467], [5.474, 3.79, 4.223], [0.719, 5.725, 4.076], [2.395, 5.004, 9.148]], "O": [[8.104, 6.701, 7.22], [0.468, 2.772, 3.072], [3.628, 6.637, 3.44], [3.432, 1.329, 5.379], [6.225, 8.585, 7.228], [2.978, 9.854, 8.335], [6.272, 7.317, 2.364], [0.343, 0.279, 2.617], [5.729, 4.448, 1.692], [9.331, 7.558, 2.365], [4.897, 6.945, 0.128], [0.843, 0.799, 5.532], [8.121, 2.192, 1.13], [6.906, 8.567, 0.058], [3.156, 5.024, 5.549], [5.075, 1.935, 2.108], [8.366, 5.05, 2.744], [0.738, 5.429, 1.352], [3.211, 3.827, 2.676], [7.857, 9.739, 2.338], [7.527, 6.1, 0.178], [7.827, 4.315, 5.586], [4.799, 3.432, 8.53], [5.704, 9.833, 4.551], [7.495, 3.372, 8.691], [0.454, 6.905, 8.885], [5.359, 6.123, 7.19], [7.826, 2.258, 4.176], [2.763, 1.719, 0.884], [8.391, 9.219, 5.292], [6.394, 6.99, 5.029], [4.612, 9.59, 0.887], [5.952, 1.155, 8.919], [0.593, 3.031, 9.356], [2.412, 2.826, 7.434], [9.568, 9.251, 0.22], [8.732, 0.768, 7.439], [0.704, 8.703, 6.995], [0.355, 4.65, 7.209], [2.269, 7.531, 0.643]], "Si": [[6.575, 7.092, 6.677], [6.134, 2.588, 8.137], [1.439, 3.893, 8.21], [3.835, 0.856, 1.76], [1.518, 6.207, 0.067], [6.402, 7.148, 0.746], [9.299, 9.077, 1.807], [6.756, 3.155, 5.131], [4.104, 9.842, 4.578], [4.864, 3.498, 2.668], [9.71, 5.992, 2.654], [9.515, 9.811, 6.28]], "Ti": [[2.561, 5.267, 3.88], [2.426, 0.013, 6.543], [8.818, 1.686, 2.726]]}}, "structure_relaxed_by_dft": {"cubic_cell_side_angstrom": 9.867, "positions_angstrom": {"Mg": [[8.919, 1.867, 9.07], [1.437, 8.801, 9.189], [3.455, 1.911, 8.89], [3.854, 7.825, 1.822], [1.633, 3.36, 1.276], [9.362, 4.059, 4.392], [4.44, 5.374, 8.832], [8.264, 4.688, 7.435], [5.137, 9.016, 8.86], [3.982, 3.194, 6.077], [6.809, 0.336, 6.265], [6.518, 0.581, 0.931], [1.627, 1.141, 3.765], [8.484, 7.672, 9.06], [7.494, 4.237, 0.873], [7.028, 8.565, 3.852], [6.455, 5.621, 3.434], [0.333, 6.653, 6.854], [4.284, 6.732, 5.468]], "N": [[3.415, 8.642, 5.649], [3.255, 0.05, 3.098], [6.122, 2.304, 6.472], [5.461, 3.806, 4.247], [0.721, 5.716, 4.077], [2.405, 5.004, 9.161]], "O": [[8.106, 6.702, 7.224], [0.453, 2.752, 3.06], [3.644, 6.637, 3.455], [3.429, 1.305, 5.405], [6.213, 8.583, 7.221], [3.022, 9.814, 8.316], [6.262, 7.322, 2.355], [0.317, 0.286, 2.602], [5.727, 4.469, 1.716], [9.333, 7.563, 2.322], [4.903, 6.96, 0.118], [0.838, 0.787, 5.519], [8.099, 2.212, 1.144], [6.919, 8.57, 0.062], [3.145, 5.011, 5.554], [5.076, 1.946, 2.11], [8.368, 5.071, 2.737], [0.756, 5.427, 1.356], [3.211, 3.827, 2.696], [7.841, 9.742, 2.327], [7.515, 6.105, 0.175], [7.826, 4.289, 5.592], [4.813, 3.439, 8.53], [5.695, 9.825, 4.55], [7.508, 3.372, 8.686], [0.458, 6.912, 8.898], [5.382, 6.104, 7.185], [7.796, 2.251, 4.161], [2.774, 1.714, 0.871], [8.379, 9.228, 5.295], [6.407, 6.987, 5.034], [4.618, 9.597, 0.898], [5.962, 1.165, 8.935], [0.596, 3.031, 9.359], [2.423, 2.83, 7.455], [9.562, 9.266, 0.205], [8.727, 0.787, 7.42], [0.689, 8.712, 7.016], [0.37, 4.66, 7.22], [2.257, 7.538, 0.662]], "Si": [[6.581, 7.096, 6.678], [6.141, 2.588, 8.141], [1.45, 3.898, 8.218], [3.838, 0.865, 1.764], [1.526, 6.212, 0.069], [6.401, 7.159, 0.739], [9.282, 9.088, 1.791], [6.733, 3.15, 5.139], [4.092, 9.845, 4.573], [4.87, 3.504, 2.688], [9.723, 6.005, 2.654], [9.514, 9.821, 6.272]], "Ti": [[2.578, 5.275, 3.892], [2.434, 9.844, 6.532], [8.79, 1.695, 2.737]]}}, "run_times": ["a learned potential's quench at 7 K/ps in LAMMPS, 4 melts to a run, 4 runs (397 to 404 atoms): 4,209 to 4,216 s each on 4 vCPUs (AMD EPYC).", "a learned potential's quench of 6 small cells in LAMMPS (78 atoms): 285 s on 4 vCPUs (AMD EPYC).", "r²SCAN relaxation, 6 runs (78 to 80 atoms): 19 to 52 s each on 16 vCPUs (AMD EPYC).", "r²SCAN single point, 6 runs (78 to 80 atoms): 5 to 9 s each on 16 vCPUs (AMD EPYC).", "HSE06 single point, 6 runs (78 to 80 atoms): 14 to 37 s each on 16 vCPUs (AMD EPYC, Intel Xeon)."]}